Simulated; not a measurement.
{"material": "I4/mcm TiSb₂(101) on P6₃/mmc BN(0001)", "family": "metals on semiconductors and insulators", "design": {"substrate": "BN", "film": "TiSb2", "fit": 1}, "method": "One abrupt interface between two stoichiometric slabs in vacuum, at 0 K, with the film strained to the substrate. Indices are on the axes of each space group's standard setting. Each crystal was relaxed beforehand in r²SCAN+rVV10 in VASP. The learned potential PET-MAD ranked its faces and endings, and with D3 chose the arrangement, and but for magnetic metals and some other magnets set the film's thinning and inner displacements and each slab's far face, which DFT holds as they are. r²SCAN+rVV10 in our DFT code (PAW, 480 eV, dipole correction) relaxed up to 6 Å on each side of the interface, and the same atoms of each slab alone, for up to three pairs of endings. The values are those of the pair with the highest work of separation less the cost of its two cuts, which is the potential's less what the bare slabs gain in DFT. Band edges are those of the unstrained bulk crystals in HSE06, plus any spin–orbit shift from r²SCAN in VASP, lined up by the atoms' potentials in each slab's middle, and followed to the interface along any field there.", "check_against_measurements": {"summary": "The barriers were compared with published measurements on 249 pairs, whatever face was measured and with a pair's two barriers related by its measured gap, and were 0.45 eV off for electrons and 0.53 for holes (root mean square), with the largest misses on wide gaps. Their differences between two substrates under one metal beat predicting none, though for electrons only narrowly without the gaps of over 5 eV, but those between two metals on one substrate didn't: they were 0.44 eV off against 0.38, though 70% of those measured at 0.2 eV or more had the right sign. The works were compared with those of 62 pairs, mostly from liquid drops on ceramics or glass and then raised by 28% (the median by which the solid metals' calculated surface energies exceed their liquids' measured surface tensions), and were 0.76 J/m² too high on average, most of all on nitrides, SiC and diamond, and their differences were worse than predicting none (1.04 against 0.54 J/m²). The dipole is unchecked. Where two metals' barriers were calculated to differ by 0.65 eV or more, the measured difference was typically a third of that, so a ranking of metals is the calculation's, and may not hold in real contacts. The 25 electron barriers that were calculated at 0.6 eV or less, with 1.5 eV or more for holes, were 0.5 eV too low on average. About a fifth of the library was added after this comparison: most of its magnets, ordered alloys and semimetals, every crystal of over 24 atoms, and those with Pr, Nd or a noble gas. Eleven electron barriers with those metals, seven of them Cr's, were then 0.77 eV off, or 0.43 without Cr on BN, which was 2.2 eV too low. Three more were stopped unfinished.", "properties": {"electron barrier": {"bar": "missed, with an error in a change of substrate of 0.63 eV, against a bar of 0.40 and 1.31 for predicting no change", "least_change_taken_as_resolved": "0.65 eV"}, "hole barrier": {"bar": "missed, with an error in a change of substrate of 0.80 eV, against a bar of 0.40 and 1.71 for predicting no change", "least_change_taken_as_resolved": "0.8 eV"}}, "failed": {"a barrier's change between two metals on one substrate": "an error of 0.44 eV, against a bar of 0.40 and 0.38 for predicting no change", "work of separation": "an error in a change of 1.04 J/m², against a bar of 0.45 and 0.54 for predicting no change"}}, "known_limit": "Against measurements of liquid metals on crystals with a gap, this method's works of separation did worse than predicting no change. They are those of ideal, clean faces, and can be many times the measured ones, above all on diamond, SiC and nitrides.", "warnings": ["Nothing tests how far the two crystals would react in time, or whether this interface could be grown. Other faces, endings or oxygen contents can give very different values."], "substrate": {"formula": "BN", "space_group": "P6_3/mmc", "lattice_lengths_A": [2.502, 2.502, 6.471], "face": "(0001)", "cells_in_the_ending": 1, "outer_planes_before_relaxing": "BN, BN at 3.2 Å", "on_the_relaxed_bare_face": "each element's outermost atom lies at a depth of 0.0 Å for B and 0.0 Å for N", "hse06_gap_eV": 5.52, "r2scan_rvv10_gap_without_spin_orbit_coupling_eV": 4.72, "spin_orbit_coupling_included": false, "bare_ionisation_energy_eV": 6.58, "bare_electron_affinity_eV": 1.07}, "film": {"formula": "TiSb2", "space_group": "I4/mcm", "lattice_lengths_A": [6.677, 6.677, 5.785], "face": "(101)", "cells_in_the_ending": 1, "outer_planes_before_relaxing": "Sb, Ti at 0.4 Å, Sb at 0.9 Å, Sb at 2.2 Å", "on_the_relaxed_bare_face": "each element's outermost atom lies at a depth of 0.0 Å for Sb and 0.5 Å for Ti", "note": "The lattice lengths are the unstrained crystal's, and the bare levels the strained film's.", "bare_work_function_eV": 4.39}, "fit": "3 cells of TiSb₂(101) on 16 of BN(0001), with [10-1] along [10-10], in 86.8 Å² and 246 atoms; the film is strained by −0.1% and −1.9% in the plane and +1.2% along its normal", "values": {"electron_barrier_eV": 2.88, "hole_barrier_eV": 2.64, "work_of_separation_J_per_m2": 0.32, "shortest_distance_across_A": 3.53, "interface_dipole_eV": 0.44}, "standard_errors": {}, "definitions": {"electron_barrier_eV": "The substrate's conduction edge less the Fermi level.", "hole_barrier_eV": "The Fermi level less the substrate's valence edge.", "work_of_separation_J_per_m2": "The energy to part the interface into two relaxed slabs, with the film still strained.", "shortest_distance_across_A": "The shortest distance between an atom of the substrate and one of the film.", "interface_dipole_eV": "How far joining raises the film's levels against the substrate's, from where a common vacuum level puts them."}, "search": ["the learned potential PET-MAD, with D3's dispersion, relaxed 32 placings, and has a work of separation of 0.29 J/m² for this one", "BN ends, before relaxing and in one cell of its face, in BN, BN at 3.2 Å", "TiSb₂ ends, before relaxing and in one cell of its face, in Sb, Ti at 0.4 Å, Sb at 0.9 Å, Sb at 2.2 Å"], "other_endings": [], "bonding": "shortest distance across 3.53 Å (Sb–N, the film's atom first); contacts within 1.17 times their covalent radii and 0.7 Å of both atoms' shortest: none", "structure": {"cell_A": [[-7.507, 4.334, 0.0], [-8.758, -6.501, 0.0], [0.0, 0.0, 46.08]], "symbols": "B N B N B N B N B N B N B N B N B N B N B N B N B N B N B N B N B N B N B N B N B N B N B N B N B N B N B N B N B N B N B N B N B N B N B N B N B N B N B N B N B N B N B N B N B N B N B N B N B N B N B N B N B N B N B N B N B N B N B N B N B N B N B N B N B N B N B N B N B N B N B N B N B N B N B N B N B N B N B N B N B N B N B N B N B N B N B N B N B N B N B N B N B N B N B N B N Sb Ti Sb Sb Ti Sb Sb Ti Sb Sb Ti Sb Sb Ti Sb Sb Ti Sb Sb Ti Sb Sb Ti Sb Sb Ti Sb Sb Ti Sb Sb Ti Sb Sb Ti Sb Sb Ti Sb Sb Ti Sb Sb Ti Sb Sb Ti Sb Sb Ti Sb Sb Ti Sb", "substrate_atoms": 192, "positions_from_the_learned_potential_A": [[-13.75, -0.72, 7.1], [-12.49, -1.44, 7.1], [-12.52, -1.45, 10.42], [-13.77, -0.73, 10.42], [-13.76, -0.72, 13.79], [-12.51, -1.44, 13.79], [-12.51, -1.44, 17.02], [-13.76, -0.72, 17.02], [-13.75, -0.73, 20.38], [-12.5, -1.45, 20.37], [-12.49, -1.46, 23.67], [-13.75, -0.74, 23.67], [-9.99, -2.89, 7.1], [-8.74, -3.61, 7.1], [-8.77, -3.62, 10.42], [-10.02, -2.9, 10.42], [-10.01, -2.89, 13.79], [-8.76, -3.61, 13.79], [-8.76, -3.61, 17.02], [-10.01, -2.89, 17.02], [-10.0, -2.89, 20.37], [-8.74, -3.62, 20.38], [-8.74, -3.63, 23.67], [-10.0, -2.91, 23.66], [-11.24, -0.72, 7.1], [-9.99, -1.44, 7.1], [-10.02, -1.45, 10.42], [-11.27, -0.73, 10.42], [-11.26, -0.72, 13.79], [-10.01, -1.44, 13.79], [-10.01, -1.44, 17.02], [-11.26, -0.72, 17.02], [-11.25, -0.73, 20.37], [-10.0, -1.45, 20.38], [-10.0, -1.46, 23.67], [-11.25, -0.74, 23.69], [-4.99, -2.89, 7.1], [-11.24, 0.72, 7.1], [-11.27, 0.71, 10.42], [-5.01, -2.9, 10.42], [-5.0, -2.89, 13.79], [-11.26, 0.72, 13.79], [-11.26, 0.72, 17.02], [-5.0, -2.89, 17.02], [-4.99, -2.89, 20.38], [-11.25, 0.72, 20.38], [-11.25, 0.71, 23.71], [-4.99, -2.91, 23.69], [-7.49, -2.89, 7.1], [-6.24, -3.61, 7.1], [-6.27, -3.62, 10.42], [-7.52, -2.9, 10.42], [-7.51, -2.89, 13.79], [-6.26, -3.61, 13.79], [-6.26, -3.61, 17.02], [-7.51, -2.89, 17.02], [-7.49, -2.89, 20.38], [-6.24, -3.62, 20.38], [-6.24, -3.63, 23.67], [-7.49, -2.9, 23.66], [-8.74, -0.72, 7.1], [-7.49, -1.44, 7.1], [-7.52, -1.45, 10.42], [-8.77, -0.73, 10.42], [-8.76, -0.72, 13.79], [-7.51, -1.44, 13.79], [-7.51, -1.44, 17.02], [-8.76, -0.72, 17.02], [-8.75, -0.73, 20.38], [-7.5, -1.45, 20.38], [-7.49, -1.46, 23.68], [-8.74, -0.74, 23.69], [-9.99, 1.44, 7.1], [-8.74, 0.72, 7.1], [-8.77, 0.71, 10.42], [-10.02, 1.44, 10.42], [-10.01, 1.44, 13.79], [-8.76, 0.72, 13.79], [-8.76, 0.72, 17.02], [-10.01, 1.44, 17.02], [-10.0, 1.44, 20.38], [-8.75, 0.72, 20.38], [-8.75, 0.7, 23.71], [-10.0, 1.43, 23.71], [-6.24, -0.72, 7.1], [-4.99, -1.44, 7.1], [-5.01, -1.45, 10.42], [-6.27, -0.73, 10.42], [-6.26, -0.72, 13.79], [-5.0, -1.44, 13.79], [-5.0, -1.44, 17.02], [-6.26, -0.72, 17.02], [-6.24, -0.73, 20.38], [-4.99, -1.45, 20.38], [-4.99, -1.46, 23.7], [-6.24, -0.74, 23.69], [-7.49, 1.44, 7.1], [-6.24, 0.72, 7.1], [-6.27, 0.71, 10.42], [-7.52, 1.44, 10.42], [-7.51, 1.44, 13.79], [-6.26, 0.72, 13.79], [-6.26, 0.72, 17.02], [-7.51, 1.44, 17.02], [-7.5, 1.44, 20.38], [-6.24, 0.72, 20.38], [-6.24, 0.71, 23.71], [-7.5, 1.43, 23.71], [-1.23, -0.72, 7.1], [-7.49, 2.89, 7.1], [-7.52, 2.88, 10.42], [-1.26, -0.73, 10.42], [-1.25, -0.72, 13.79], [-7.51, 2.89, 13.79], [-7.51, 2.89, 17.02], [-1.25, -0.72, 17.02], [-1.24, -0.73, 20.38], [-7.49, 2.89, 20.38], [-7.49, 2.87, 23.69], [-1.23, -0.74, 23.68], [-3.74, -0.72, 7.1], [-2.49, -1.44, 7.1], [-2.51, -1.45, 10.42], [-3.76, -0.73, 10.42], [-3.75, -0.72, 13.79], [-2.5, -1.44, 13.79], [-2.5, -1.44, 17.02], [-3.75, -0.72, 17.02], [-3.74, -0.73, 20.38], [-2.49, -1.45, 20.38], [-2.48, -1.46, 23.71], [-3.74, -0.74, 23.73], [-4.99, 1.44, 7.1], [-3.74, 0.72, 7.1], [-3.76, 0.71, 10.42], [-5.01, 1.44, 10.42], [-5.0, 1.44, 13.79], [-3.75, 0.72, 13.79], [-3.75, 0.72, 17.02], [-5.0, 1.44, 17.02], [-4.99, 1.44, 20.38], [-3.74, 0.72, 20.38], [-3.74, 0.71, 23.7], [-4.99, 1.43, 23.7], [-15.0, -2.89, 7.1], [-13.75, -3.61, 7.1], [-5.01, 2.88, 10.42], [-6.27, 3.6, 10.42], [-6.26, 3.61, 13.79], [-13.76, -3.61, 13.79], [-13.76, -3.61, 17.02], [-6.26, 3.61, 17.02], [-15.0, -2.9, 20.38], [-4.99, 2.88, 20.38], [-4.99, 2.87, 23.68], [-6.24, 3.6, 23.68], [-11.24, -5.06, 7.1], [-9.99, -5.78, 7.1], [-1.26, 0.71, 10.42], [-2.51, 1.44, 10.42], [-2.5, 1.44, 13.79], [-10.01, -5.78, 13.79], [-10.01, -5.78, 17.02], [-2.5, 1.44, 17.02], [-11.25, -5.06, 20.38], [-10.0, -5.78, 20.38], [-1.24, 0.71, 23.69], [-2.49, 1.42, 23.69], [-12.49, -2.89, 7.1], [-11.24, -3.61, 7.1], [-11.27, -3.62, 10.42], [-12.52, -2.9, 10.42], [-12.51, -2.89, 13.79], [-11.26, -3.61, 13.79], [-11.26, -3.61, 17.02], [-12.51, -2.89, 17.02], [-12.5, -2.89, 20.37], [-11.25, -3.61, 20.37], [-11.25, -3.63, 23.67], [-12.5, -2.9, 23.65], [-8.74, -5.06, 7.1], [-15.0, -1.44, 7.1], [-15.02, -1.45, 10.42], [-8.77, -5.07, 10.42], [-8.76, -5.06, 13.79], [-15.01, -1.44, 13.79], [-15.01, -1.44, 17.02], [-8.76, -5.06, 17.02], [-8.74, -5.06, 20.38], [-15.0, -1.45, 20.38], [-15.0, -1.46, 23.68], [-8.75, -5.07, 23.67], [-0.52, -0.29, 38.98], [-3.24, -1.17, 38.47], [-9.12, 0.83, 38.3], [-6.6, 1.77, 36.99], [-4.81, -0.41, 36.34], [-2.01, -0.78, 35.94], [-9.22, 1.01, 34.63], [-6.42, 0.59, 34.2], [-6.73, 3.42, 33.74], [-2.28, -0.65, 32.44], [-8.03, 1.46, 31.97], [-5.22, 1.05, 31.54], [-7.02, 3.55, 30.25], [-9.64, 2.47, 29.82], [-7.85, 0.29, 29.17], [-5.33, 1.22, 27.83], [-3.73, -1.12, 27.7], [-8.54, 3.06, 27.17], [-11.36, -1.74, 38.98], [-14.08, -2.61, 38.47], [-3.7, 1.55, 38.3], [-9.93, -4.01, 36.99], [-15.65, -1.86, 36.34], [-12.85, -2.23, 35.94], [-3.8, 1.73, 34.63], [-9.75, -5.19, 34.2], [-10.07, -2.36, 33.74], [-13.13, -2.09, 32.44], [-11.37, -4.32, 31.97], [-8.56, -4.73, 31.54], [-10.36, -2.23, 30.25], [-12.97, -3.31, 29.82], [-2.43, 1.01, 29.17], [-8.67, -4.55, 27.81], [-14.57, -2.56, 27.71], [-11.88, -2.71, 27.17], [-5.94, -1.01, 38.98], [-8.66, -1.89, 38.47], [-7.03, -4.23, 38.3], [-4.51, -3.29, 36.99], [-10.23, -1.14, 36.34], [-7.43, -1.5, 35.94], [-7.14, -4.05, 34.63], [-11.84, -0.14, 34.2], [-4.65, -1.64, 33.74], [-7.7, -1.37, 32.44], [-5.95, -3.6, 31.97], [-10.65, 0.32, 31.54], [-4.93, -1.5, 30.25], [-7.55, -2.59, 29.82], [-13.27, -0.44, 29.18], [-10.77, 0.5, 27.84], [-9.15, -1.83, 27.71], [-6.45, -1.97, 27.18]], "relaxed_positions_A": [[-13.75, -0.72, 7.1], [-12.49, -1.44, 7.1], [-12.52, -1.45, 10.42], [-13.77, -0.73, 10.42], [-13.76, -0.72, 13.79], [-12.51, -1.44, 13.79], [-12.51, -1.44, 17.02], [-13.76, -0.72, 17.02], [-13.75, -0.73, 20.35], [-12.5, -1.45, 20.35], [-12.49, -1.46, 23.65], [-13.75, -0.74, 23.67], [-9.99, -2.89, 7.1], [-8.74, -3.61, 7.1], [-8.77, -3.62, 10.42], [-10.02, -2.9, 10.42], [-10.01, -2.89, 13.79], [-8.76, -3.61, 13.79], [-8.76, -3.61, 17.02], [-10.01, -2.89, 17.02], [-9.99, -2.9, 20.35], [-8.74, -3.62, 20.35], [-8.74, -3.63, 23.66], [-9.99, -2.91, 23.66], [-11.24, -0.72, 7.1], [-9.99, -1.44, 7.1], [-10.02, -1.45, 10.42], [-11.27, -0.73, 10.42], [-11.26, -0.72, 13.79], [-10.01, -1.44, 13.79], [-10.01, -1.44, 17.02], [-11.26, -0.72, 17.02], [-11.24, -0.73, 20.35], [-9.99, -1.45, 20.35], [-9.99, -1.46, 23.67], [-11.24, -0.74, 23.66], [-4.99, -2.89, 7.1], [-11.24, 0.72, 7.1], [-11.27, 0.71, 10.42], [-5.01, -2.9, 10.42], [-5.0, -2.89, 13.79], [-11.26, 0.72, 13.79], [-11.26, 0.72, 17.02], [-5.0, -2.89, 17.02], [-4.99, -2.9, 20.35], [-11.24, 0.71, 20.35], [-11.24, 0.71, 23.68], [-4.98, -2.91, 23.67], [-7.49, -2.89, 7.1], [-6.24, -3.61, 7.1], [-6.27, -3.62, 10.42], [-7.52, -2.9, 10.42], [-7.51, -2.89, 13.79], [-6.26, -3.61, 13.79], [-6.26, -3.61, 17.02], [-7.51, -2.89, 17.02], [-7.49, -2.9, 20.35], [-6.24, -3.62, 20.35], [-6.24, -3.63, 23.66], [-7.49, -2.9, 23.65], [-8.74, -0.72, 7.1], [-7.49, -1.44, 7.1], [-7.52, -1.45, 10.42], [-8.77, -0.73, 10.42], [-8.76, -0.72, 13.79], [-7.51, -1.44, 13.79], [-7.51, -1.44, 17.02], [-8.76, -0.72, 17.02], [-8.74, -0.73, 20.35], [-7.49, -1.45, 20.35], [-7.49, -1.46, 23.67], [-8.74, -0.74, 23.7], [-9.99, 1.44, 7.1], [-8.74, 0.72, 7.1], [-8.77, 0.71, 10.42], [-10.02, 1.44, 10.42], [-10.01, 1.44, 13.79], [-8.76, 0.72, 13.79], [-8.76, 0.72, 17.02], [-10.01, 1.44, 17.02], [-9.99, 1.44, 20.36], [-8.74, 0.71, 20.36], [-8.74, 0.71, 23.69], [-9.99, 1.43, 23.68], [-6.24, -0.72, 7.1], [-4.99, -1.44, 7.1], [-5.01, -1.45, 10.42], [-6.27, -0.73, 10.42], [-6.26, -0.72, 13.79], [-5.0, -1.44, 13.79], [-5.0, -1.44, 17.02], [-6.26, -0.72, 17.02], [-6.24, -0.73, 20.36], [-4.99, -1.45, 20.36], [-4.99, -1.46, 23.69], [-6.24, -0.74, 23.68], [-7.49, 1.44, 7.1], [-6.24, 0.72, 7.1], [-6.27, 0.71, 10.42], [-7.52, 1.44, 10.42], [-7.51, 1.44, 13.79], [-6.26, 0.72, 13.79], [-6.26, 0.72, 17.02], [-7.51, 1.44, 17.02], [-7.49, 1.44, 20.35], [-6.24, 0.72, 20.36], [-6.24, 0.71, 23.69], [-7.49, 1.43, 23.69], [-1.23, -0.72, 7.1], [-7.49, 2.89, 7.1], [-7.52, 2.88, 10.42], [-1.26, -0.73, 10.42], [-1.25, -0.72, 13.79], [-7.51, 2.89, 13.79], [-7.51, 2.89, 17.02], [-1.25, -0.72, 17.02], [-1.23, -0.73, 20.36], [-7.49, 2.88, 20.35], [-7.49, 2.88, 23.68], [-1.23, -0.74, 23.65], [-3.74, -0.72, 7.1], [-2.49, -1.44, 7.1], [-2.51, -1.45, 10.42], [-3.76, -0.73, 10.42], [-3.75, -0.72, 13.79], [-2.5, -1.44, 13.79], [-2.5, -1.44, 17.02], [-3.75, -0.72, 17.02], [-3.74, -0.73, 20.36], [-2.49, -1.45, 20.36], [-2.48, -1.46, 23.69], [-3.74, -0.74, 23.72], [-4.99, 1.44, 7.1], [-3.74, 0.72, 7.1], [-3.76, 0.71, 10.42], [-5.01, 1.44, 10.42], [-5.0, 1.44, 13.79], [-3.75, 0.72, 13.79], [-3.75, 0.72, 17.02], [-5.0, 1.44, 17.02], [-4.99, 1.44, 20.36], [-3.74, 0.71, 20.36], [-3.74, 0.71, 23.69], [-4.99, 1.43, 23.68], [-15.0, -2.89, 7.1], [-13.75, -3.61, 7.1], [-5.01, 2.88, 10.42], [-6.27, 3.6, 10.42], [-6.26, 3.61, 13.79], [-13.76, -3.61, 13.79], [-13.76, -3.61, 17.02], [-6.26, 3.61, 17.02], [-15.0, -2.9, 20.35], [-4.99, 2.88, 20.35], [-4.99, 2.87, 23.67], [-6.24, 3.6, 23.7], [-11.24, -5.06, 7.1], [-9.99, -5.78, 7.1], [-1.26, 0.71, 10.42], [-2.51, 1.44, 10.42], [-2.5, 1.44, 13.79], [-10.01, -5.78, 13.79], [-10.01, -5.78, 17.02], [-2.5, 1.44, 17.02], [-11.24, -5.06, 20.35], [-9.99, -5.79, 20.35], [-1.23, 0.71, 23.67], [-2.49, 1.43, 23.67], [-12.49, -2.89, 7.1], [-11.24, -3.61, 7.1], [-11.27, -3.62, 10.42], [-12.52, -2.9, 10.42], [-12.51, -2.89, 13.79], [-11.26, -3.61, 13.79], [-11.26, -3.61, 17.02], [-12.51, -2.89, 17.02], [-12.5, -2.9, 20.35], [-11.24, -3.62, 20.35], [-11.24, -3.63, 23.65], [-12.5, -2.91, 23.63], [-8.74, -5.06, 7.1], [-15.0, -1.44, 7.1], [-15.02, -1.45, 10.42], [-8.77, -5.07, 10.42], [-8.76, -5.06, 13.79], [-15.01, -1.44, 13.79], [-15.01, -1.44, 17.02], [-8.76, -5.06, 17.02], [-8.74, -5.06, 20.35], [-15.0, -1.45, 20.35], [-15.0, -1.46, 23.67], [-8.74, -5.07, 23.66], [-0.55, -0.28, 38.93], [-3.28, -1.15, 38.42], [-9.16, 0.84, 38.25], [-6.64, 1.78, 36.94], [-4.85, -0.4, 36.28], [-2.04, -0.77, 35.88], [-9.26, 1.02, 34.58], [-6.45, 0.6, 34.15], [-6.77, 3.43, 33.68], [-2.32, -0.63, 32.38], [-8.04, 1.46, 31.93], [-5.24, 1.06, 31.5], [-7.04, 3.57, 30.17], [-9.65, 2.48, 29.78], [-7.87, 0.28, 29.08], [-5.35, 1.23, 27.82], [-3.72, -1.13, 27.61], [-8.55, 3.02, 27.13], [-11.4, -1.72, 38.93], [-14.12, -2.6, 38.42], [-3.73, 1.56, 38.25], [-9.97, -4.0, 36.94], [-15.69, -1.84, 36.28], [-12.89, -2.21, 35.88], [-3.84, 1.74, 34.58], [-9.79, -5.18, 34.15], [-10.11, -2.35, 33.68], [-13.16, -2.08, 32.38], [-11.38, -4.31, 31.93], [-8.57, -4.72, 31.5], [-10.38, -2.21, 30.18], [-12.99, -3.3, 29.78], [-2.44, 1.0, 29.08], [-8.69, -4.55, 27.83], [-14.57, -2.57, 27.61], [-11.89, -2.75, 27.13], [-5.98, -1.0, 38.93], [-8.7, -1.88, 38.42], [-7.07, -4.22, 38.25], [-4.55, -3.27, 36.94], [-10.27, -1.12, 36.28], [-7.47, -1.49, 35.88], [-7.18, -4.04, 34.58], [-11.88, -0.12, 34.15], [-4.69, -1.62, 33.68], [-7.74, -1.36, 32.38], [-5.96, -3.59, 31.93], [-10.66, 0.33, 31.5], [-4.96, -1.49, 30.17], [-7.57, -2.58, 29.78], [-13.29, -0.45, 29.08], [-10.77, 0.51, 27.83], [-9.14, -1.85, 27.61], [-6.46, -2.04, 27.13]], "largest_force_eV_per_A": 0.071}, "run_times": ["structure search with the learned potential PET-MAD and D3 (246 atoms): 1,320 s on 16 vCPUs (AMD EPYC).", "r²SCAN+rVV10 potentials and edges of a bulk crystal in our DFT code (4 atoms): 3 s on 16 vCPUs (AMD EPYC).", "HSE06 band edges of a bulk crystal in our DFT code (4 atoms): 4 s on 16 vCPUs (AMD EPYC).", "r²SCAN+rVV10 relaxation of a slab in our DFT code, 3 runs (54 to 246 atoms): 54 to 434 s each on 16 vCPUs (Intel Xeon).", "r²SCAN+rVV10 single point of a slab in our DFT code, 3 runs (54 to 246 atoms): 89 to 432 s each on 16 vCPUs (Intel Xeon)."]}